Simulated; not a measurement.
{"material": "amorphous Si₅₃Sr₄₀Sc₇ oxide", "family": "silicate, aluminate and oxynitride glasses", "design": {"Al": 0, "Mg": 0, "Sr": 40, "La": 0, "Y": 0, "Sc": 7, "Ta": 0, "Ti": 0, "nitrogen": 0}, "nominal_atomic_percent": {"Si": 20.66, "Sr": 15.6, "Sc": 2.73, "O": 61.01}, "method": "One small cell of this glass, which a learned potential quenched from the melt. r²SCAN in the DFT code relaxed the atoms without spin, in a cell whose volume the potential had set, and HSE06 was run on the result. A gap lies between a cell's highest filled and lowest empty levels at Γ, so tail and defect states count. The formation energy is from the elements' crystals and O₂ and N₂ molecules, with no correction. The quench is many orders of magnitude faster than any real melt's, and the glass has no hydrogen or pores, so a deposited film may be denser or lighter. This composition may crystallise or unmix when it is really melted.", "check_against_measurements": "None of these values has been checked against measurements.", "atoms_in_the_cell": {"O": 49, "Sc": 2, "Si": 17, "Sr": 12}, "shows_crystalline_order": false, "formation_energy_ev_per_atom": -3.152, "r2scan_gap_ev": 4.618, "hse06_gap_ev": 5.703, "relaxation": {"converged": true, "steps": 9, "energy_change_ev": -0.106, "largest_force_left_ev_per_angstrom": 0.05}, "structure_from_the_learned_potential": {"cubic_cell_side_angstrom": 10.608, "positions_angstrom": {"O": [[2.113, 5.862, 0.52], [3.58, 1.27, 5.372], [7.853, 8.82, 5.604], [5.859, 0.924, 6.408], [0.047, 1.729, 8.811], [5.544, 4.103, 3.858], [0.572, 0.756, 3.49], [3.465, 3.896, 6.617], [4.544, 2.05, 9.317], [1.345, 9.217, 1.909], [6.109, 3.447, 7.481], [10.041, 7.441, 6.359], [5.723, 1.54, 3.832], [5.611, 9.064, 9.452], [3.524, 2.894, 2.675], [8.682, 1.243, 4.242], [7.678, 10.181, 0.046], [0.269, 1.759, 5.929], [9.488, 6.505, 2.373], [2.678, 1.186, 7.877], [4.755, 5.87, 1.893], [8.675, 2.167, 7.224], [3.286, 7.77, 9.914], [2.407, 8.109, 4.419], [9.05, 9.361, 7.977], [9.484, 9.65, 2.425], [4.493, 6.494, 4.422], [8.732, 4.147, 3.296], [10.316, 3.128, 0.506], [7.717, 5.098, 1.098], [0.866, 6.918, 8.924], [2.822, 6.43, 6.389], [5.034, 9.696, 4.601], [6.968, 6.232, 3.429], [5.199, 5.852, 7.3], [0.022, 4.045, 7.319], [5.958, 2.787, 1.553], [7.314, 7.557, 0.116], [10.226, 9.906, 5.531], [7.85, 5.434, 7.102], [3.326, 10.31, 9.98], [2.116, 2.068, 10.391], [5.707, 9.11, 1.561], [3.105, 5.389, 8.805], [6.494, 5.25, 9.463], [1.894, 5.545, 4.015], [0.084, 0.602, 0.682], [9.04, 6.121, 9.571], [3.84, 9.011, 7.594]], "Sc": [[9.91, 5.906, 7.741], [4.431, 2.225, 7.237]], "Si": [[9.208, 8.849, 6.469], [2.843, 6.612, 4.758], [3.145, 1.224, 9.411], [6.556, 9.037, 0.219], [7.654, 6.003, 10.353], [5.021, 0.621, 5.023], [3.625, 5.344, 7.266], [0.471, 1.941, 10.382], [6.51, 4.952, 7.827], [10.223, 2.481, 7.383], [10.104, 0.79, 4.788], [8.244, 5.526, 2.617], [3.987, 9.041, 9.17], [5.099, 2.777, 2.893], [0.277, 10.376, 2.12], [5.409, 5.664, 3.315], [2.211, 6.508, 9.675]], "Sr": [[8.295, 2.312, 1.677], [7.387, 0.568, 8.377], [0.617, 4.832, 1.93], [2.153, 3.1, 4.7], [2.222, 9.974, 6.165], [7.585, 3.215, 5.36], [4.195, 4.098, 0.278], [0.047, 7.866, 3.875], [5.673, 8.055, 6.255], [9.762, 8.58, 10.283], [7.247, 9.749, 3.383], [3.512, 8.132, 1.965]]}}, "structure_relaxed_by_dft": {"cubic_cell_side_angstrom": 10.608, "positions_angstrom": {"O": [[2.116, 5.944, 0.536], [3.616, 1.284, 5.34], [7.906, 8.812, 5.504], [5.91, 1.045, 6.349], [0.067, 1.76, 8.818], [5.502, 4.031, 3.854], [0.562, 0.809, 3.505], [3.452, 3.879, 6.589], [4.589, 1.944, 9.303], [1.376, 9.249, 1.993], [6.089, 3.47, 7.578], [10.024, 7.49, 6.421], [5.738, 1.464, 3.742], [5.644, 9.096, 9.434], [3.548, 2.826, 2.584], [8.671, 1.237, 4.284], [7.647, 10.233, 0.089], [0.249, 1.847, 5.934], [9.455, 6.505, 2.51], [2.714, 1.15, 7.836], [4.754, 5.807, 1.89], [8.658, 2.175, 7.266], [3.374, 7.702, 9.83], [2.406, 8.071, 4.414], [8.927, 9.426, 7.958], [9.479, 9.715, 2.429], [4.473, 6.43, 4.422], [8.682, 4.1, 3.303], [10.399, 3.105, 0.554], [7.731, 5.15, 1.124], [0.878, 6.986, 8.922], [2.769, 6.399, 6.38], [5.074, 9.693, 4.664], [6.926, 6.176, 3.475], [5.14, 5.846, 7.344], [10.571, 4.087, 7.381], [6.014, 2.782, 1.521], [7.344, 7.623, 0.161], [10.258, 9.954, 5.574], [7.806, 5.513, 7.15], [3.297, 10.226, 9.899], [2.165, 2.012, 10.362], [5.65, 9.107, 1.547], [3.013, 5.316, 8.794], [6.486, 5.333, 9.501], [1.906, 5.497, 3.975], [0.125, 0.576, 0.666], [9.05, 6.173, 9.616], [3.94, 8.976, 7.521]], "Sc": [[9.885, 5.946, 7.789], [4.422, 2.232, 7.226]], "Si": [[9.189, 8.897, 6.468], [2.824, 6.569, 4.749], [3.171, 1.157, 9.376], [6.532, 9.075, 0.229], [7.653, 6.064, 10.394], [5.06, 0.632, 5.013], [3.575, 5.32, 7.267], [0.523, 1.929, 10.382], [6.478, 4.99, 7.881], [10.198, 2.515, 7.409], [10.107, 0.83, 4.821], [8.216, 5.506, 2.667], [4.038, 8.997, 9.097], [5.119, 2.725, 2.837], [0.296, 10.397, 2.139], [5.383, 5.592, 3.315], [2.217, 6.513, 9.655]], "Sr": [[8.346, 2.243, 1.732], [7.273, 0.649, 8.425], [0.583, 4.901, 1.895], [2.192, 3.068, 4.617], [2.297, 9.941, 6.137], [7.511, 3.159, 5.402], [4.255, 4.055, 0.258], [0.017, 7.921, 3.921], [5.763, 7.95, 6.173], [9.715, 8.687, 10.22], [7.241, 9.758, 3.338], [3.485, 8.064, 1.885]]}}, "run_times": ["a learned potential's quench at 7 K/ps in LAMMPS, 4 melts to a run, 4 runs (398 to 400 atoms): 2,780 to 4,301 s each on 4 vCPUs (AMD EPYC).", "a learned potential's quench of 6 small cells in LAMMPS (82 atoms): 160 s on 4 vCPUs (AMD EPYC).", "r²SCAN relaxation, 6 runs (77 to 82 atoms): 21 to 58 s each on 16 vCPUs (AMD EPYC).", "r²SCAN single point, 6 runs (77 to 82 atoms): 6 to 9 s each on 16 vCPUs (AMD EPYC).", "HSE06 single point, 6 runs (77 to 82 atoms): 14 to 38 s each on 16 vCPUs (AMD EPYC, Intel Xeon)."]}